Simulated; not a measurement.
{"property": "segregation of a dopant, solute or vacancy to a planar fault", "host": "NiAl", "host_structure": "B2", "fault": "antiphase boundary on (1 1 0), with a shift of 1/2[1 -1 1]", "guest": "Zr on a site of Al", "series": ["Guests on sites of Al at the antiphase boundary on (1 1 0), with a shift of 1/2[1 -1 1] in B2 NiAl"], "definition": "A segregation energy is that of the cell with the guest at a site, less that with it at the reference, 11.2 Å from the fault's middle. A negative one means that the fault binds the guest. As the clean fault relaxed, its two sides moved 0.8 Å sideways from the ideal structure's.", "method": "r²SCAN, with plane waves and PAW, in a fixed periodic cell of 144 sites, in which the faults lie 24 Å apart and the guest 8.1 Å from its images. The learned potential PET-MAD, which knows no charge, relaxed 15 starts, with the guest or its neighbours pushed off each site. r²SCAN relaxed every atom, from each ideal site, keeping each start's symmetry. The plane waves faded out smoothly about a cutoff of 480 eV, with Gaussian smearing of 0.2 eV, and energies are taken to zero width. It was relaxed on 3×3×1 k-points, and its energy is on 9×8×2. The DFT code's search for lower electronic states ran on each final structure, on the coarser mesh, and included magnetic ones. PBEsol and RPBE repeated the main sites as single points on r²SCAN's structures, at 360 and 360 eV. The structures were scaled by 0.999 for PBEsol and 1.018 for RPBE, which brings the pure host to that functional's own volume. There is no spin–orbit coupling, and no vibration or temperature. Neighbours are listed out to 3.03 Å, or to 1.22 times the nearest one's distance if that is more.", "known_errors": "These segregation energies haven't been checked against measurements. Wider or longer cells, or denser k-meshes, moved the energies of ten substitutional solutes in nonmagnetic elemental metals by 0.005 eV (5%) on average, and at most by 0.02. Larger cells weren't tried in compounds. A search with three times the starts and no symmetry changed one of 13 cases drawn at random, none of them an interstitial, by over 0.01 eV. That was Ni in TiN, by 0.06, which can leave its site in several directions. A metal's expansion is an estimate, corrected by the finer mesh's stress and a guessed stiffness, and can differ by 0.05 Å from its relaxed structure's.", "segregation_energy_on_the_site_nearest_the_fault's_middle_eV": {"r2SCAN": -0.286, "PBEsol": -0.251, "RPBE": -0.232}, "agreement": "The methods agree on the sign. They span 0.054, or 21% of their mean size.", "sites": [{"height_ang": -1.08, "segregation_energy_eV": {"r2SCAN": -0.286, "PBEsol": -0.251, "RPBE": -0.232}, "r2SCAN": {"without_the_guest": {"neighbours_ang": "2 Ni at 2.449, 2 Ni at 2.477, 2 Ni at 2.484, 1 Ni at 2.497, 2 Al at 2.736, 2 Al at 2.827, 2 Al at 2.864", "bader_charge_e": 1.84}, "neighbours_ang": "1 Ni at 2.516, 2 Ni at 2.558, 2 Ni at 2.564, 2 Ni at 2.596, 2 Al at 2.775, 2 Al at 2.909, 1 Al at 2.944, 1 Al at 2.957", "move_off_the_site_ang": 0.12, "bader_charge_e": 1.39, "segregation_on_the_coarser_mesh_eV": -0.248}}, {"height_ang": -3.05, "segregation_energy_eV": {"r2SCAN": -0.095, "PBEsol": -0.094, "RPBE": -0.088}, "r2SCAN": {"without_the_guest": {"neighbours_ang": "2 Ni at 2.468, 6 Ni at 2.481, 2 Al at 2.827, 3 Al at 2.863, 1 Al at 2.890", "bader_charge_e": 1.96}, "neighbours_ang": "2 Ni at 2.545, 3 Ni at 2.556, 1 Ni at 2.559, 2 Ni at 2.570, 1 Al at 2.885, 1 Al at 2.901, 2 Al at 2.915, 1 Al at 2.925, 1 Al at 2.945", "move_off_the_site_ang": 0.02, "bader_charge_e": 1.46, "segregation_on_the_coarser_mesh_eV": -0.076}}, {"height_ang": -5.09, "segregation_energy_eV": {"r2SCAN": 0.048}, "r2SCAN": {"without_the_guest": {"neighbours_ang": "4 Ni at 2.478, 4 Ni at 2.482, 3 Al at 2.859, 2 Al at 2.864, 1 Al at 2.890", "bader_charge_e": 1.93}, "neighbours_ang": "2 Ni at 2.550, 4 Ni at 2.559, 2 Ni at 2.564, 4 Al at 2.917, 1 Al at 2.928, 1 Al at 2.952", "move_off_the_site_ang": 0.01, "bader_charge_e": 1.47, "segregation_on_the_coarser_mesh_eV": 0.061}}, {"height_ang": -9.14, "segregation_energy_eV": {"r2SCAN": -0.017}, "r2SCAN": {"without_the_guest": {"neighbours_ang": "8 Ni at 2.479, 5 Al at 2.864, 1 Al at 2.869", "bader_charge_e": 1.94}, "neighbours_ang": "4 Ni at 2.555, 4 Ni at 2.562, 2 Al at 2.917, 3 Al at 2.925, 1 Al at 2.929", "move_off_the_site_ang": 0.0, "bader_charge_e": 1.47, "segregation_on_the_coarser_mesh_eV": -0.009}}, {"height_ang": -11.16, "role": "the reference", "stands_at_eV": 0.0, "r2SCAN": {"without_the_guest": {"neighbours_ang": "8 Ni at 2.481, 6 Al at 2.864", "bader_charge_e": 1.94}, "neighbours_ang": "4 Ni at 2.556, 4 Ni at 2.564, 2 Al at 2.916, 4 Al at 2.925", "move_off_the_site_ang": 0.0, "bader_charge_e": 1.47}}], "relaxation_volume_at_the_reference_from_the_cell's_pressure_r2SCAN_ang3": 10.6, "clean_fault_r2SCAN": {"energy_mJ_per_m2": 550, "expansion_along_the_normal_ang": 0.09, "volume_for_each_site_ang3": 11.79}, "perfect_crystal_r2SCAN": {"space_group": "Pm-3m (221)", "unstrained_cell_to_which_the_indices_refer": {"a_ang": 2.864, "b_ang": 2.864, "c_ang": 2.864, "alpha": 90.0, "beta": 90.0, "gamma": 90.0}, "bulk_modulus_at_fixed_shape_and_sites_GPa": 176}, "structures_r2SCAN": {"about": "The atoms are those nearest the guest, in Å from it, with z along the fault's normal.", "cell_ang": [[0.0, 8.1, 0.0], [-8.592, 0.0, 0.0], [-1.432, -2.842, 24.389]], "at_a_height_of_-1.08_ang": ["Zr 0.000 0.000 0.000", "Ni -0.002 1.274 2.169", "Ni 1.483 2.079 -0.101", "Ni -1.486 2.081 -0.102", "Ni -1.506 -2.073 -0.064", "Ni 1.507 -2.074 -0.066", "Ni -1.441 0.009 -2.159", "Ni 1.440 0.006 -2.160", "Al -1.512 -0.833 2.173", "Al 1.513 -0.833 2.172", "Al 2.905 -0.009 -0.130", "Al -2.907 -0.008 -0.131", "Al -0.001 -2.050 -2.113", "Al 0.000 2.056 -2.126", "Ni 0.000 -2.755 2.019", "Ni 2.817 1.239 2.016", "Ni -2.819 1.240 2.016", "Al -0.001 -4.033 -0.141", "Al 2.867 -2.017 -2.105", "Al -2.868 -2.016 -2.105", "Al 2.870 2.019 -2.121", "Al -2.872 2.019 -2.120", "Al -1.421 3.287 2.087", "Al 1.421 3.287 2.087", "Al 0.000 0.013 -4.150", "Ni 0.001 -0.787 4.098", "Al -1.454 1.230 4.096", "Al 1.454 1.231 4.096", "Ni 2.905 -2.841 2.070", "Ni -2.904 -2.841 2.072"], "at_the_reference": ["Zr 0.000 0.000 0.000", "Ni -1.476 -2.086 0.004", "Ni 1.477 2.084 0.001", "Ni -1.478 2.085 0.004", "Ni 1.476 -2.086 0.003", "Ni 1.472 -0.006 2.099", "Ni -1.472 -0.004 2.100", "Ni -1.470 0.000 -2.101", "Ni 1.470 -0.001 -2.101", "Al 2.916 -0.001 0.000", "Al -2.916 -0.001 -0.001", "Al 0.001 2.060 2.075", "Al 0.000 2.062 -2.074", "Al 0.000 -2.063 -2.074", "Al 0.000 -2.065 2.074", "Al 0.000 4.049 0.001", "Al 2.869 2.015 2.037", "Al 2.869 2.018 -2.037", "Al -2.870 2.015 2.038", "Al -2.870 2.018 -2.036", "Al 2.870 -2.019 -2.037", "Al -2.870 -2.018 -2.037", "Al 2.870 -2.022 2.037", "Al -2.869 -2.021 2.038", "Al 0.000 0.000 -4.071", "Al -0.001 0.004 4.075"]}, "run_times": ["r²SCAN relaxation of the perfect crystal, in the DFT code (2 atoms): 16 s on 8 vCPUs (AMD EPYC).", "a search of a boundary's structures on the learned potential PET-MAD (24 atoms): 40 s on 16 vCPUs (AMD EPYC).", "r²SCAN relaxation of a fault, with single points of it and of the perfect crystal, in the DFT code (24 atoms): 543 s on 16 vCPUs (AMD EPYC).", "a search of a guest's sites and forms on the learned potential PET-MAD (144 atoms): 42 s on 16 vCPUs (AMD EPYC).", "r²SCAN runs of the wide cell without a guest, in the DFT code, 2 runs (144 atoms): 293 to 497 s each on 16 vCPUs (AMD EPYC).", "r²SCAN relaxation and single point of a guest at one site, in the DFT code, 5 runs (144 atoms): 803 to 1,705 s each on 32 vCPUs (AMD EPYC, Intel Xeon).", "PBEsol search for the perfect crystal's volume, in the DFT code (2 atoms): 5 s on 8 vCPUs (AMD EPYC).", "PBEsol single points on r²SCAN's structures, in the DFT code, 3 runs (144 atoms): 506 to 1,141 s each on 16 vCPUs (AMD EPYC, Intel Xeon).", "RPBE search for the perfect crystal's volume, in the DFT code (2 atoms): 7 s on 8 vCPUs (AMD EPYC).", "RPBE single points on r²SCAN's structures, in the DFT code, 3 runs (144 atoms): 539 to 1,190 s each on 16 vCPUs (AMD EPYC, Intel Xeon)."]}